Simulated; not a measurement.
{"material": "amorphous Si₅₇Sc₂₃Al₁₁La₉ oxynitride with 31% N", "family": "silicate, aluminate and oxynitride glasses", "design": {"Al": 11, "Mg": 0, "Sr": 0, "La": 9, "Y": 0, "Sc": 23, "Ta": 0, "Ti": 0, "nitrogen": 31}, "nominal_atomic_percent": {"Si": 22.39, "Sc": 9.04, "Al": 4.32, "La": 3.54, "O": 41.89, "N": 18.82}, "method": "One small cell of this glass, which a learned potential quenched from the melt. r²SCAN in the DFT code relaxed the atoms without spin, in a cell whose volume the potential had set, and HSE06 was run on the result. A gap lies between a cell's highest filled and lowest empty levels at Γ, so tail and defect states count. The formation energy is from the elements' crystals and O₂ and N₂ molecules, with no correction. The quench is many orders of magnitude faster than any real melt's, and the glass has no hydrogen or pores, so a deposited film may be denser or lighter. This composition may crystallise, unmix or lose nitrogen when it is really melted.", "check_against_measurements": "None of these values has been checked against measurements.", "atoms_in_the_cell": {"Al": 3, "La": 3, "N": 15, "O": 33, "Sc": 7, "Si": 18}, "shows_crystalline_order": false, "formation_energy_ev_per_atom": -2.564, "r2scan_gap_ev": 2.999, "hse06_gap_ev": 4.18, "relaxation": {"converged": true, "steps": 5, "energy_change_ev": -0.131, "largest_force_left_ev_per_angstrom": 0.06}, "structure_from_the_learned_potential": {"cubic_cell_side_angstrom": 10.048, "positions_angstrom": {"Al": [[1.256, 8.902, 3.147], [0.632, 2.781, 1.791], [8.064, 9.658, 9.103]], "La": [[1.172, 2.603, 8.334], [6.859, 7.041, 6.523], [3.853, 1.435, 2.47]], "N": [[0.345, 6.101, 9.834], [3.505, 5.406, 3.139], [3.789, 0.194, 5.031], [4.084, 9.436, 7.702], [2.896, 8.181, 3.445], [1.729, 1.552, 1.216], [1.592, 0.201, 8.948], [9.278, 2.681, 3.029], [9.24, 6.204, 7.16], [0.985, 0.568, 4.106], [5.161, 1.979, 6.746], [2.052, 7.471, 8.09], [8.714, 5.365, 2.075], [7.151, 7.661, 1.517], [2.314, 2.143, 6.217]], "O": [[6.066, 5.12, 1.213], [8.469, 1.288, 5.274], [4.873, 6.84, 7.975], [1.908, 6.343, 5.345], [9.306, 0.701, 0.113], [6.634, 8.63, 8.345], [6.919, 0.032, 0.397], [4.396, 6.749, 5.142], [1.613, 9.435, 6.421], [2.26, 4.858, 8.32], [8.504, 0.168, 2.969], [7.839, 0.808, 7.726], [9.233, 3.37, 7.318], [8.636, 8.808, 6.066], [0.83, 9.026, 1.451], [4.816, 8.456, 0.158], [7.145, 4.612, 6.548], [7.852, 5.99, 9.556], [0.054, 7.871, 3.986], [4.26, 2.866, 4.233], [9.698, 3.465, 0.413], [6.723, 7.56, 4.298], [6.054, 2.404, 1.618], [2.923, 6.135, 0.473], [6.927, 4.153, 3.725], [6.012, 3.365, 9.255], [3.908, 3.725, 1.062], [1.358, 4.506, 1.795], [5.423, 9.607, 2.446], [9.217, 4.744, 4.873], [9.147, 8.307, 8.85], [4.146, 4.364, 6.156], [6.238, 9.749, 5.858]], "Sc": [[7.887, 1.482, 1.483], [0.409, 7.645, 6.033], [8.255, 8.137, 3.255], [5.124, 4.726, 4.296], [3.314, 6.037, 6.904], [4.854, 8.631, 4.136], [6.863, 2.831, 7.598]], "Si": [[7.825, 0.131, 6.227], [5.556, 3.661, 0.701], [2.144, 0.64, 5.401], [7.381, 6.069, 1.095], [9.155, 6.709, 8.813], [0.895, 0.248, 0.436], [3.89, 2.766, 5.877], [2.977, 6.671, 4.13], [2.336, 9.155, 7.951], [9.427, 1.175, 3.938], [9.962, 4.994, 0.953], [6.064, 8.873, 1.133], [4.782, 0.375, 6.436], [8.5, 4.235, 3.471], [2.998, 5.01, 1.628], [5.051, 8.338, 8.601], [8.811, 4.687, 6.481], [1.928, 6.208, 9.217]]}}, "structure_relaxed_by_dft": {"cubic_cell_side_angstrom": 10.048, "positions_angstrom": {"Al": [[1.269, 8.876, 3.136], [0.62, 2.771, 1.775], [8.06, 9.652, 9.089]], "La": [[1.157, 2.6, 8.329], [6.836, 7.054, 6.498], [3.823, 1.395, 2.487]], "N": [[0.34, 6.092, 9.833], [3.48, 5.404, 3.158], [3.802, 0.21, 5.011], [4.08, 9.424, 7.662], [2.926, 8.19, 3.428], [1.734, 1.548, 1.225], [1.62, 0.198, 8.963], [9.276, 2.679, 3.035], [9.239, 6.205, 7.152], [1.013, 0.55, 4.088], [5.165, 1.99, 6.724], [2.07, 7.474, 8.105], [8.704, 5.372, 2.084], [7.126, 7.653, 1.51], [2.318, 2.105, 6.247]], "O": [[6.059, 5.118, 1.216], [8.509, 1.284, 5.288], [4.892, 6.85, 7.971], [1.937, 6.398, 5.377], [9.316, 0.704, 0.112], [6.634, 8.646, 8.337], [6.925, 0.025, 0.4], [4.429, 6.741, 5.127], [1.62, 9.414, 6.416], [2.292, 4.873, 8.36], [8.533, 0.173, 2.964], [7.844, 0.828, 7.725], [9.186, 3.368, 7.324], [8.644, 8.806, 6.083], [0.817, 9.027, 1.457], [4.799, 8.486, 0.141], [7.134, 4.62, 6.534], [7.852, 5.97, 9.554], [0.064, 7.862, 3.99], [4.201, 2.854, 4.238], [9.657, 3.458, 0.422], [6.761, 7.601, 4.284], [6.061, 2.407, 1.621], [2.907, 6.173, 0.512], [6.912, 4.178, 3.74], [6.028, 3.372, 9.266], [3.907, 3.737, 1.063], [1.355, 4.49, 1.764], [5.426, 9.614, 2.437], [9.213, 4.73, 4.871], [9.132, 8.292, 8.86], [4.121, 4.356, 6.164], [6.254, 9.747, 5.868]], "Sc": [[7.9, 1.46, 1.471], [0.404, 7.648, 6.027], [8.28, 8.128, 3.221], [5.087, 4.7, 4.304], [3.32, 6.034, 6.927], [4.862, 8.624, 4.124], [6.84, 2.86, 7.584]], "Si": [[7.844, 0.133, 6.238], [5.553, 3.661, 0.709], [2.146, 0.621, 5.4], [7.367, 6.066, 1.084], [9.15, 6.696, 8.811], [0.91, 0.241, 0.441], [3.87, 2.76, 5.887], [2.993, 6.691, 4.143], [2.339, 9.156, 7.95], [9.454, 1.176, 3.943], [9.946, 4.989, 0.948], [6.044, 8.87, 1.123], [4.796, 0.375, 6.421], [8.479, 4.229, 3.477], [3.0, 5.025, 1.636], [5.056, 8.353, 8.586], [8.799, 4.683, 6.475], [1.933, 6.228, 9.238]]}}, "run_times": ["a learned potential's quench at 7 K/ps in LAMMPS, 4 melts to a run, 4 runs (397 to 402 atoms): 4,803 to 4,927 s each on 4 vCPUs (AMD EPYC).", "a learned potential's quench of 6 small cells in LAMMPS (79 atoms): 211 s on 4 vCPUs (AMD EPYC).", "r²SCAN relaxation, 6 runs (79 to 81 atoms): 21 to 102 s each on 16 vCPUs (Intel Xeon).", "r²SCAN single point, 6 runs (79 to 81 atoms): 6 to 10 s each on 16 vCPUs (Intel Xeon).", "HSE06 single point, 6 runs (79 to 81 atoms): 17 to 40 s each on 16 vCPUs (Intel Xeon)."]}